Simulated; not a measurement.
{"property": "nucleation of a metal on a surface: a small cluster, flat against heaped", "metal": "Pt", "atoms": 5, "substrate": "graphene", "series": ["Pt clusters on graphene, by the number of atoms", "Clusters of 5 atoms on graphene, by the metal", "Clusters of 5 Pt atoms, by the substrate"], "slab": "It's one free-standing layer. Its cell has 50 atoms.", "method": "Plane-wave PAW DFT, with a dipole correction, a 4×4 k-mesh and 0.05 eV of Gaussian smearing, from which the energies are extrapolated to none. r²SCAN+rVV10 (cutoff 570 eV) chose the structures. PBEsol (420 eV) and rev-vdW-DF2 (420 eV) relaxed those again wherever they give a value, with no wider search. Each of these has its own lattice constant. In the DFT code each final energy had a search for lower electronic states with collinear spins, which doesn't try every magnetic order. There is no spin–orbit, zero-point or thermal term, and no vibrations were calculated. The free atom is in each method's lowest state, which needn't be the real atom's.", "search": "The learned potentials PET-MAD-S v1.6.0 and PET-OMat-S v1.0.0 (with D3) and a third one relaxed 530 random, grown and altered starts, and any that split or came within 4.3 Å of its periodic image was dropped. r²SCAN+rVV10 at 450 eV on a 2×2 k-mesh shifted off Γ began to relax 21 of their low structures, and went on with 9, of which 3 had the full settings. A potential also chose some of the relaxations' steps, but every structure here ends on DFT's own forces (at most 0.06 eV/Å, or 0.08 in the other relaxed methods).", "definitions": "A cluster is heaped if an atom sits on top of others, or stands over 1.2 Å above one and clearly further from the slab, so an upright one counts. Any other is called flat, and can be tilted, puckered or even three-dimensional. Either may be a saddle. One under which a bond of the slab has parted counts apart, as reacted. Reactions, alloying and defects weren't searched for. But for their difference, the energies are of the lower of flat and heaped, and a positive binding is a gain.", "known_errors": "This method missed our own marks against measurements. In r²SCAN+rVV10, dimers' binding on metals had a median error of 47% (0.09 eV; always guessing the measured median gives 34%), too strong in 6 of 14, with the right sign in 10 of 11 changes over 0.1 eV. Lone atoms' binding, nearly all on metals, had a median error of 26% (0.53 eV; always guessing the measured median gives 15%), too strong in 21 of 26, with the right sign in 48 of 62 changes over 0.1 eV. Whether the flat cluster of six is the lower gave the observed wetting in 50 of 59 pairs, and wrongly said 'wets' in 9 and 'does not wet' in 0, while guessing that metals alone are wetted gets 50. No nitride, silica or passivated face was among these. A search of twice the effort from another seed, on 25 random pairs of this sort, ended over 0.1 eV lower for 8 of 129 structures and as much higher for 1 (by at most 1.2 eV, or 11% of that one's binding against free atoms). It found 6 forms that the first hadn't, and missed 3. With a denser mesh (and a metal one layer thicker) or a wider sheet, the binding per atom of 12 clusters of four against free atoms moved by at most 0.09 eV (2%). Heaped less flat moved by at most 0.11 eV (10% of its mean size), but for one case whose new search missed the lowest heap, by 2.0 eV.", "doubts": ["Some of these results are doubtful; see the notes after them."], "energies_eV": {"heaped less flat, for the whole cluster (positive if flat is lower)": {"r²SCAN+rVV10": -1.81, "PBEsol": -1.83, "rev-vdW-DF2": -1.67}, "binding per atom, against lone adatoms": {"r²SCAN+rVV10": 1.78, "PBEsol": 1.74, "rev-vdW-DF2": 1.65}, "binding of the last atom, against a lone adatom": {"r²SCAN+rVV10": 2.54, "PBEsol": 2.58, "rev-vdW-DF2": 2.51}, "energy per atom over the bulk metal": {"r²SCAN+rVV10": 2.59, "PBEsol": 2.56, "rev-vdW-DF2": 2.38}, "binding per atom, against free atoms": {"r²SCAN+rVV10": 3.52, "PBEsol": 3.86, "rev-vdW-DF2": 3.52}, "binding against two clusters, of 3 and 2 atoms": {"r²SCAN+rVV10": 3.28, "PBEsol": 3.36, "rev-vdW-DF2": 3.16}}, "agreement_on_the_sign": {"heaped less flat, for the whole cluster (positive if flat is lower)": "all 3 methods agree", "binding per atom, against lone adatoms": "all 3 methods agree"}, "changes_of_form": ["Of the flat structures that r²SCAN+rVV10 followed, 6 became heaped. So the one that is given may be barely stable, or a saddle."], "structures_in_r²SCAN+rVV10": {"surface_cell_ang": [[12.27, 0.0], [6.14, 10.63]], "flat": {"shape": "planar", "raised_atoms": 0, "distances_between_neighbours_ang": [2.49, 2.49, 2.53, 2.53, 2.54, 2.54], "each_atom's_nearest_in_the_slab_ang": ["C 2.19", "C 3.22", "C 2.20", "C 2.19", "C 2.20"], "heights_over_the_clean_slab's_highest_atom_but_H_ang": [2.28, 2.63, 2.29, 2.28, 2.28], "largest_move_of_a_slab_atom_but_H_ang": 0.29, "bader_charge_e": 0.12, "atoms'_Hirshfeld_moments_muB": [-0.4, 0.0, -0.4, 0.4, 0.4], "moment_of_the_cell_muB": 0.0, "work_function_eV": 5.19, "binding_within_the_cluster_lifted_off_and_frozen_eV": 14.43, "binding_of_that_frozen_cluster_to_the_slab_eV": 1.34, "distance_to_its_periodic_image_ang": 7.9, "atoms_from_its_middle_ang": ["Pt -2.18 1.25 -0.07", "Pt 0.00 0.00 0.28", "Pt -2.18 -1.24 -0.07", "Pt 2.18 -1.25 -0.07", "Pt 2.18 1.24 -0.07"], "nearest_slab_atoms_ang": ["C 2.43 -1.40 -2.24", "C -2.43 1.40 -2.24", "C -2.43 -1.40 -2.24", "C 2.43 1.40 -2.24", "C 2.45 -2.84 -2.28", "C -2.45 2.84 -2.28", "C -2.45 -2.84 -2.28", "C 2.45 2.84 -2.28", "C -1.21 0.70 -2.62", "C 1.21 -0.70 -2.62", "C -1.21 -0.70 -2.62", "C 1.21 0.70 -2.62", "C 3.70 -0.70 -2.35", "C -3.70 0.70 -2.35", "C 3.70 0.70 -2.35", "C -3.70 -0.70 -2.35", "C 0.00 -1.42 -2.64", "C 0.00 1.42 -2.65", "C 1.22 -3.55 -2.36", "C -1.22 3.55 -2.36", "C -1.22 -3.55 -2.36", "C 1.22 3.55 -2.36"]}, "heaped": {"shape": "planar", "raised_atoms": 3, "distances_between_neighbours_ang": [2.39, 2.4, 2.47, 2.48, 2.51, 2.53], "each_atom's_nearest_in_the_slab_ang": ["C 4.54", "C 2.18, C 2.19", "C 2.18, C 2.21", "C 4.56", "C 3.79"], "heights_over_the_clean_slab's_highest_atom_but_H_ang": [4.77, 2.3, 2.34, 4.83, 3.78], "largest_move_of_a_slab_atom_but_H_ang": 0.33, "bader_charge_e": 0.03, "atoms'_Hirshfeld_moments_muB": [0.7, 0.0, 0.0, 0.7, 0.6], "moment_of_the_cell_muB": 2.0, "work_function_eV": 4.87, "binding_within_the_cluster_lifted_off_and_frozen_eV": 14.97, "binding_of_that_frozen_cluster_to_the_slab_eV": 2.62, "distance_to_its_periodic_image_ang": 8.5, "atoms_from_its_middle_ang": ["Pt -1.68 0.83 1.17", "Pt -1.66 0.96 -1.30", "Pt 0.52 -0.29 -1.26", "Pt 0.44 -0.27 1.22", "Pt 2.38 -1.23 0.18"], "nearest_slab_atoms_ang": ["C -0.22 -0.65 -3.28", "C -1.45 1.52 -3.40", "C -1.48 0.08 -3.31", "C 1.02 0.08 -3.37", "C -2.70 2.22 -3.54", "C 2.25 -0.64 -3.56", "C -2.70 -0.64 -3.51", "C 1.01 1.52 -3.52", "C -0.22 -2.07 -3.48", "C -0.21 2.22 -3.53", "C -3.91 1.50 -3.59", "C -3.92 0.07 -3.60"]}}, "lone_adatom": {"binding_against_the_free_atom_eV": {"r²SCAN+rVV10": 1.74, "PBEsol": 2.11, "rev-vdW-DF2": 1.87}, "in_r²SCAN+rVV10": {"each_atom's_nearest_in_the_slab_ang": ["C 2.07, C 2.08"], "heights_over_the_clean_slab's_highest_atom_but_H_ang": [2.22], "largest_move_of_a_slab_atom_but_H_ang": 0.27, "bader_charge_e": 0.02, "atoms'_Hirshfeld_moments_muB": [0.0], "moment_of_the_cell_muB": 0.0, "work_function_eV": 4.14}}, "free_atom's_unpaired_electrons": {"r²SCAN+rVV10": 2.0, "PBEsol": 2.0, "rev-vdW-DF2": 2.0}, "bulk_metal_cohesive_energy_eV": {"r²SCAN+rVV10": 6.11, "PBEsol": 6.41, "rev-vdW-DF2": 5.9}, "clean_slab_in_r²SCAN+rVV10": {"work_function_eV": 4.27}, "other_runs": "Those of the lone adatom, the clean slab and the other references are in this pair's record of two atoms, and each smaller cluster's in its own.", "notes_on_the_results": {"doubts": ["The program questioned the state or energy of the free atom in PBEsol (fractionally_occupied_shell) and the free atom in rev-vdW-DF2 (fractionally_occupied_shell)."]}, "run_times": ["relaxations with a learned potential, and not DFT, 5 runs (55 atoms): 1 to 23 s each on one shared H100.", "search for a cluster's structures on the learned potential PET-MAD-S v1.6.0 (55 atoms): 683 s on 8 vCPUs (AMD EPYC).", "search for a cluster's structures on the learned potential PET-OMat-S v1.0.0 (55 atoms): 319 s on 8 vCPUs (AMD EPYC).", "r²SCAN+rVV10 points of a first look at a cluster, in the DFT code, 8 runs (55 atoms): 48 to 114 s each on 8 vCPUs (AMD EPYC, Intel Xeon).", "r²SCAN+rVV10 points of a first look at a cluster (first steps chosen on PET-MAD-S v1.6.0, corrected to them), in the DFT code, 5 runs (55 atoms): 72 to 101 s each on 8 vCPUs (AMD EPYC).", "r²SCAN+rVV10 points of a first look at a cluster (first steps chosen on PET-OMat-S v1.0.0, corrected to them), in the DFT code, 8 runs (55 atoms): 59 to 145 s each on 8 vCPUs (AMD EPYC, Intel Xeon).", "r²SCAN+rVV10 points that relax a cluster, in the DFT code, 4 runs (55 atoms): 28 to 652 s each on 8 vCPUs (AMD EPYC, Intel Xeon).", "r²SCAN+rVV10 points that relax a cluster (first steps chosen on PET-OMat-S v1.0.0, corrected to them), in the DFT code, 3 runs (55 atoms): 435 to 936 s each on 8 vCPUs (AMD EPYC).", "r²SCAN+rVV10 points that relax a cluster (first steps chosen on PET-MAD-S v1.6.0, corrected to them), in the DFT code, 2 runs (55 atoms): 64 to 71 s each on 8 vCPUs (AMD EPYC).", "r²SCAN+rVV10 points that relax a cluster, with the search for lower states (first steps chosen on PET-MAD-S v1.6.0, corrected to them), in the DFT code (55 atoms): 313 s on 16 vCPUs (AMD EPYC).", "r²SCAN+rVV10 points that relax a cluster, with the search for lower states, in the DFT code, 2 runs (55 atoms): 300 to 814 s each on 16 vCPUs (AMD EPYC, Intel Xeon).", "PBEsol points that relax a cluster, with the search for lower states (first steps chosen on PET-MAD-S v1.6.0, corrected to them), in the DFT code (55 atoms): 296 s on 16 vCPUs (Intel Xeon).", "rev-vdW-DF2 points that relax a cluster, with the search for lower states (first steps chosen on PET-MAD-S v1.6.0, corrected to them), in the DFT code (55 atoms): 184 s on 16 vCPUs (AMD EPYC).", "r²SCAN+rVV10 single points of a cluster lifted off its slab, with the search for lower states, in the DFT code, 2 runs (5 atoms): 244 to 518 s each on 8 vCPUs (AMD EPYC).", "PBEsol points that relax a cluster, with the search for lower states, in the DFT code (55 atoms): 125 s on 16 vCPUs (AMD EPYC).", "rev-vdW-DF2 points that relax a cluster, with the search for lower states, in the DFT code (55 atoms): 136 s on 16 vCPUs (AMD EPYC)."]}